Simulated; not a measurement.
{"formula": "Fr2NaMnAs2", "space_group": "Ibam", "property": "band gap", "method": {"name": "HSE06, without phonons or spin–orbit coupling", "program": "dft", "known_error": "In our tests HSE06 and r²SCAN disagreed on which magnets are half-metals, as on Co₂MnSi and Co₂FeSi, and we have no test of one spin's gap against measurement."}, "notes": ["The run keeps the crystal's symmetry, so it could miss a gap that needs orbitals or charges to order.", "HSE06 exaggerates a metal's splitting of the spins, and can make a half-metal of one that really has no such gap, or no moments.", "The remaining notes are on the crystal's structure and ground state.", "Nearly all the compounds of Fr from which the hull is built are copies of like elements' compounds, so a missing competing phase is likelier than usual.", "r²SCAN+rVV10 can give a metal moments that are too large, or that the real one lacks, and can choose the wrong order."], "caution": "The crystal's structure or ground state is in some doubt; see the notes after the results.", "values": {"band_gap_eV": 0.0, "gap_of_one_spin_eV": 1.95}, "structure": {"cell": {"a": 6.951, "b": 16.47, "c": 6.695}, "sites": [["Fr", "8j", 0.2246, 0.1758, 0], ["Na", "4a", 0, 0, 0.25], ["Mn", "4b", 0.5, 0, 0.25], ["As", "8j", 0.2019, 0.421, 0]], "relaxed_in": "r²SCAN+rVV10", "starting_structure": "a guess, made by putting other elements into another crystal's structure, with its cell estimated from like compounds, by learned potentials and a fit to DFT's volumes"}, "ground_state": {"method": "r²SCAN+rVV10", "program": "dft", "energy_above_hull_meV_per_atom": 9, "band_gap_eV": 0.0, "band_gap_with_spin_orbit_eV": 0.0, "magnetic_order": "ferromagnetic", "kind_of_order_is_decided_in_this_method": false}, "notes_on_the_results": {"notes": ["The valence and conduction bands overlap, by at least 0.55 eV.", "It is a half-metal in HSE06: the minority spin has a gap of 1.95 eV, with the Fermi level about 0.8 eV above the gap's lower edge.", "In r²SCAN+rVV10 it is a half-metal too.", "The remaining notes are on the crystal's structure and ground state.", "The magnetic order is undecided, since the lowest states are too close to rank with confidence."]}, "run_times": {"this_property": ["HSE06 single point with band energies (12 atoms, 16 k-points, bands at 9 k-points, spin-polarised): 41 s on 32 vCPUs (Intel Xeon).", "HSE06 single point (12 atoms, 16 k-points, spin-polarised): 26 s on 16 vCPUs (Intel Xeon).", "Together these used 29 vCPU-minutes."]}}